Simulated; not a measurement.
{"series": "A film of polar (Pca2₁) Hf₀.₅Zr₀.₅O₂ (001), 8 cation planes thick, at the polar bulk's lattice, between Rh(110) electrodes, polarised upwards, with one O moved from the film's outermost layer into the electrode", "what_changes": "the defect's depth, from the bottom", "about": "These values are gathered from the members' own records, and the series may have further members that aren't given here. A pair of members is compared in the methods that have both. The methods disagree on it if two put it in opposite orders, each by more than any stated margin, and it's otherwise too close to tell if one is within that margin. Signs are counted likewise. A percentage is null where the mean size is within the margin. Agreement between methods doesn't show that they're right.", "quantities": [{"quantity": "the energy to make the defect, in eV", "methods_and_checks": ["Each is a shorted, periodic stack at 0 K, relaxed in r²SCAN+rVV10 in VASP from one domain, with interfaces that the learned potential PET-MAD proposed. The other methods are single points on that structure. The electrodes are strained onto the film, by amounts and in cells that can differ between members. An alloy is one ordered arrangement. A stack with an electrode of pure Fe, Co or Ni has collinear spin, and any other has no spin, even if it's magnetic. A defect can trade electrons with the electrodes, and a charged one is then a sheet of charge, which can cost more than a dilute one would. Against measurements of which electrode takes more oxygen from Hf₀.₅Zr₀.₅O₂, three of four pairs are in the right order, which just misses our mark. TiN rightly comes before RuO₂, Mo and Pt, but W wrongly comes after Pt, by 0.3 eV (9%). Faces of nearly the same energy can have very different barriers, and the search can miss a lower one. Between HfO₂, Hf₀.₅Zr₀.₅O₂ and ZrO₂ on one electrode, beyond the usual shift between those films, 30% of the barriers differed by over 0.25 eV (14% of their mean), and the worst by 2.5 eV, which can reverse the change on switching. So such a difference may come from the face that was found, and not from the film or electrode."], "members": [{"member": "at the bottom face", "note": "There is one in 79 Å², and the emptied site is -1.1 Å above the bottom cation plane and the atom is -3.8 Å above the bottom cation plane. It has doubts on large moves of the atoms near its defect.", "r²SCAN+rVV10": 2.96, "PBEsol": 3.02, "LDA": 2.85, "RPBE": 3.4}, {"member": "at the top face", "note": "There is one in 79 Å², and the emptied site is 18.0 Å above the bottom cation plane and the atom is 20.5 Å above the bottom cation plane.", "r²SCAN+rVV10": 3.73, "PBEsol": 3.54, "LDA": 3.44, "RPBE": 3.68}], "agreement": {"margin": 0.05, "all methods": {"on_each_member's_sign": {"agree": 2, "disagree": 0}, "on_each_pair's_order": {"agree": 1, "disagree": 0}}, "PBEsol against r²SCAN+rVV10": {"on_each_member's_sign": {"agree": 2, "disagree": 0}, "on_each_pair's_order": {"agree": 1, "disagree": 0}, "mean_difference": -0.065, "mean_absolute_difference_as_percent_of_the_mean_size": 3.7, "mean_absolute_difference_in_changes_between_members_as_percent_of_their_mean_size": 32.5}, "LDA against r²SCAN+rVV10": {"on_each_member's_sign": {"agree": 2, "disagree": 0}, "on_each_pair's_order": {"agree": 1, "disagree": 0}, "mean_difference": -0.2, "mean_absolute_difference_as_percent_of_the_mean_size": 6.0, "mean_absolute_difference_in_changes_between_members_as_percent_of_their_mean_size": 23.4}, "RPBE against r²SCAN+rVV10": {"on_each_member's_sign": {"agree": 2, "disagree": 0}, "on_each_pair's_order": {"agree": 1, "disagree": 0}, "mean_difference": 0.195, "mean_absolute_difference_as_percent_of_the_mean_size": 7.3, "mean_absolute_difference_in_changes_between_members_as_percent_of_their_mean_size": 63.6}}}]}